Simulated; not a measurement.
{"property": "energy of slip along a plane", "host": "BN", "host_structure": "zinc-blende", "slip": "slip by 1/2[1 -1 0] on (1 1 1), in the shuffle set", "series": ["The slip by 1/2[1 -1 0] on (1 1 1), in the shuffle set in zinc-blende crystals", "Slip in zinc-blende BN"], "definition": "It's the generalised stacking-fault energy: the excess over the perfect crystal, for each unit of area, as the crystal above a plane slips on that below. Its highest value is the unstable fault energy, and isn't a dislocation's Peierls barrier. On the straight path the atoms and the cell relax only along the normal. Its second half mirrors its first. On the free path they also relax sideways, at right angles to the vector. No atom relaxes along the vector, and the plane keeps its smallest cell, so a lower route may exist.", "method": "r²SCAN, with plane waves and PAW, in a leaning periodic cell of 22 atoms with no vacuum, and one slip plane in its 23 Å. The learned potential PET-MAD mapped 99 shifts, up to 0.9 Å to either side of the straight path. Its lowest route gave the free path's starts. The plane waves faded out smoothly about a cutoff of 510 eV, with Gaussian smearing of 0.05 eV, and energies are taken to zero width. It was relaxed on 11×11×1 k-points, and its energy is on 18×18×1. The DFT code's search for lower electronic states ran on each final structure, and included magnetic ones. HSE06, PBEsol and LDA repeated the highest points as single points on r²SCAN's structures, at 480, 480 and 480 eV. The structures were scaled by 0.999 for PBEsol and 0.992 for LDA, which brings the pure host to that functional's own volume. HSE06 took the coarser mesh, and its energies add r²SCAN's change from that to the finer one. There is no spin–orbit coupling, and no vibration or temperature. Neighbours are listed out to 1.91 Å, or to 1.22 times the nearest one's distance if that is more.", "known_errors": "The energy of slip hasn't been checked against measurements. Cells half as long again moved six curves' tops by 0.3% on average. A search on a wider grid, with about four times the points, found no lower unbroken path for any of 20 curves drawn at random.", "geometry_r2SCAN": {"vector_in_the_printed_cells_ang": [1.276, -2.21, 0.0], "its_length_ang": 2.552, "gap_between_the_atomic_planes_ang": 1.563}, "straight_path": {"highest_energy_mJ_per_m2": {"r2SCAN": 7524, "HSE06": 7792, "PBEsol": 7115, "LDA": 7367}, "agreement": "The methods agree on the sign. They span 677, or 9% of their mean size.", "its_share_of_the_vector": 0.5, "steepest_slope_r2SCAN_GPa": 95.94, "curve_r2SCAN": {"share_of_the_vector": [0.1, 0.2, 0.3, 0.4, 0.5], "energy_mJ_per_m2": [605, 2329, 4709, 6750, 7524], "restoring_stress_GPa": [46.97, 85.33, 94.16, 59.23, 0.0], "expansion_along_the_normal_ang": [0.01, 0.04, 0.13, 0.24, 0.3], "gap_on_the_mesh_eV": [4.92, 4.32, 3.27, 2.19, 2.22], "shortest_distance_across_the_plane_ang": ["B–N 1.59", "B–N 1.67", "B–N 1.83", "B–N 2.05", "B–N 2.24"]}, "at_the_highest_point_r2SCAN": {"on_the_coarser_mesh_mJ_per_m2": 7524, "nearest_inequivalent_atoms": [{"element": "B", "height_ang": -3.01, "neighbours_ang": "3 N at 1.559, 1 N at 1.592", "bader_charge_e": 2.25}, {"element": "N", "height_ang": -1.42, "neighbours_ang": "3 B at 1.556, 1 B at 1.592", "bader_charge_e": -2.32}, {"element": "B", "height_ang": -0.92, "neighbours_ang": "3 N at 1.556", "bader_charge_e": 2.14}, {"element": "N", "height_ang": 0.92, "neighbours_ang": "3 B at 1.553", "bader_charge_e": -2.09}, {"element": "B", "height_ang": 1.41, "neighbours_ang": "3 N at 1.553, 1 N at 1.594", "bader_charge_e": 2.26}, {"element": "N", "height_ang": 3.0, "neighbours_ang": "3 B at 1.559, 1 B at 1.594", "bader_charge_e": -2.25}], "cell_ang": [[2.552, 0.0, 0.0], [1.276, 2.21, 0.0], [0.638, 0.368, 23.224]], "atoms_ang": ["N 3.829 2.210 0.627", "B 1.276 0.737 1.137", "N 1.276 0.737 2.714", "B 2.552 1.474 3.225", "N 2.552 1.474 4.802", "B 3.829 2.210 5.312", "N 3.829 2.210 6.891", "B 1.276 0.737 7.399", "N 1.276 0.737 8.991", "B 2.552 1.474 9.491", "N 0.638 0.368 11.330", "B 1.914 1.105 11.819", "N 1.914 1.105 13.413", "B 3.191 1.842 13.922", "N 3.191 1.842 15.500", "B 0.638 0.368 16.010", "N 0.638 0.368 17.588", "B 1.914 1.105 18.098", "N 1.914 1.105 19.676", "B 3.191 1.842 20.186", "N 3.191 1.842 21.764", "B 0.638 0.368 22.274"]}}, "free_path": {"highest_energy_mJ_per_m2": {"r2SCAN": 7031, "HSE06": 7268, "PBEsol": 6608, "LDA": 6836}, "agreement": "The methods agree on the sign. They span 660, or 10% of their mean size.", "its_share_of_the_vector": 0.5, "curve_r2SCAN": {"share_of_the_vector": [0.1, 0.2, 0.3, 0.4, 0.5, 0.6, 0.7, 0.8, 0.9], "energy_mJ_per_m2": [603, 2292, 4567, 6414, 7031, 6414, 4567, 2292, 603], "restoring_stress_GPa": [46.55, 82.73, 88.46, 50.08, 0.0, -50.08, -88.45, -82.73, -46.54], "expansion_along_the_normal_ang": [0.01, 0.04, 0.11, 0.2, 0.25, 0.2, 0.11, 0.04, 0.01], "move_to_the_side_ang": [-0.02, -0.08, -0.16, -0.29, -0.39, -0.29, -0.16, -0.08, -0.02], "gap_on_the_mesh_eV": [4.91, 4.27, 3.24, 2.42, 2.38, 2.42, 3.24, 4.27, 4.91], "shortest_distance_across_the_plane_ang": ["B–N 1.59", "B–N 1.66", "B–N 1.82", "B–N 2.03", "B–N 2.23", "B–N 2.03", "B–N 1.82", "B–N 1.66", "B–N 1.59"]}, "at_the_highest_point_r2SCAN": {"on_the_coarser_mesh_mJ_per_m2": 7031, "nearest_inequivalent_atoms": [{"element": "B", "height_ang": -2.98, "neighbours_ang": "3 N at 1.559, 1 N at 1.589", "bader_charge_e": 2.25}, {"element": "N", "height_ang": -1.39, "neighbours_ang": "1 B at 1.525, 2 B at 1.568, 1 B at 1.589", "bader_charge_e": -2.33}, {"element": "B", "height_ang": -0.9, "neighbours_ang": "1 N at 1.525, 2 N at 1.568", "bader_charge_e": 2.16}, {"element": "N", "height_ang": 0.9, "neighbours_ang": "1 B at 1.540, 2 B at 1.564", "bader_charge_e": -2.1}, {"element": "B", "height_ang": 1.4, "neighbours_ang": "1 N at 1.540, 2 N at 1.564, 1 N at 1.588", "bader_charge_e": 2.26}, {"element": "N", "height_ang": 2.99, "neighbours_ang": "3 B at 1.560, 1 B at 1.588", "bader_charge_e": -2.25}], "cell_ang": [[2.552, 0.0, 0.0], [1.276, 2.21, 0.0], [0.301, 0.174, 23.174]], "atoms_ang": ["N 3.929 2.269 0.655", "B 1.377 0.795 1.166", "N 1.377 0.795 2.743", "B 2.654 1.532 3.254", "N 2.653 1.531 4.830", "B 3.929 2.268 5.341", "N 3.930 2.269 6.918", "B 1.378 0.795 7.428", "N 1.358 0.784 9.017", "B 2.608 1.506 9.509", "N 0.412 0.238 11.304", "B 1.674 0.966 11.804", "N 1.681 0.971 13.393", "B 2.957 1.707 13.902", "N 2.957 1.707 15.479", "B 0.404 0.233 15.990", "N 0.404 0.233 17.567", "B 1.681 0.970 18.078", "N 1.679 0.970 19.654", "B 2.956 1.706 20.165", "N 2.954 1.706 21.742", "B 0.402 0.232 22.253"]}}, "perfect_crystal_r2SCAN": {"space_group": "F-43m (216)", "unstrained_cell_to_which_the_indices_refer": {"a_ang": 3.61, "b_ang": 3.61, "c_ang": 3.61, "alpha": 90.0, "beta": 90.0, "gamma": 90.0}, "bulk_modulus_at_fixed_shape_and_sites_GPa": 391, "unstrained_gap_eV": 5.0, "atoms": [{"element": "N", "neighbours_ang": "4 B at 1.563", "bader_charge_e": -2.26}, {"element": "B", "neighbours_ang": "4 N at 1.563", "bader_charge_e": 2.26}]}, "run_times": ["r²SCAN relaxation of the perfect crystal, in the DFT code (2 atoms): 6 s on 8 vCPUs (AMD EPYC).", "a search of paths of slip on the learned potential PET-MAD (12 atoms): 26 s on 16 vCPUs (AMD EPYC).", "r²SCAN single points of the perfect crystal, in the DFT code (22 atoms): 71 s on 8 vCPUs (AMD EPYC 9755).", "r²SCAN relaxations and single points along a slip, in the DFT code, 3 runs (22 atoms): 40 to 983 s each on 16 vCPUs (AMD EPYC, AMD EPYC 9755).", "HSE06 single points on r²SCAN's structures, in the DFT code (22 atoms): 182 s on 16 vCPUs (Intel Xeon).", "PBEsol search for the perfect crystal's volume, in the DFT code (2 atoms): 4 s on 8 vCPUs (AMD EPYC).", "PBEsol single points on r²SCAN's structures, in the DFT code (22 atoms): 95 s on 16 vCPUs (Intel Xeon).", "LDA search for the perfect crystal's volume, in the DFT code (2 atoms): 3 s on 8 vCPUs (AMD EPYC).", "LDA single points on r²SCAN's structures, in the DFT code (22 atoms): 42 s on 16 vCPUs (Intel Xeon)."]}